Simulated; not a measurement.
{"formula": "Ti2RuPt5", "space_group": "Pbam", "property": "orbital make-up of the electronic states", "method": {"name": "r²SCAN, with Löwdin's projections of the states", "program": "our DFT code", "known_error": "In our tests on 61 crystals, our DFT code and VASP agreed within 0.05 eV on a centre and 1 point on a share nine times in ten, but another choice of orbitals often changes a share by 10 to 60% of itself, and typically moves a centre by 0.1 eV, or by 0.3 for an early metal's d and 0.7 for a metal's p."}, "notes": ["Our DFT code projects the states on free atoms' orbitals, made orthogonal by Löwdin's method, and our own script averages over energy, so counts and shares are approximate.", "A shell's centre is the mean energy of the middle 80% of its filled states, over all its element's atoms, and its marks are the means around their 10% and 90% points. Its count includes its share of the bonds, so a formally empty shell has one too.", "Energies are from the Fermi level, and states are counted down to −12 eV, or −17 for Ti 3d. A shell may have gaps between its marks, so its centre is a mean and needn't be a level. Weight in a distant band can pull a mark far out, and the centre too.", "Densities of states are of both spins, and are converged to about 5%, except beside narrow peaks and in dips. Those at the Fermi level are averaged over about 0.1 eV, so beside a steep edge they take in its tail.", "The rest of the states lies in shells that aren't named, such as most elements' outer s, or in no orbital, as between the atoms. Most metals' empty p shells aren't projected on, so their neighbours' counts and shares take in part of that weight.", "These states are calculated without spin–orbit coupling, which would split Pt 5d."], "structure": {"cell": {"a": 5.531, "b": 11.072, "c": 3.868}, "sites": [["Ti", "4g", 0.2355, 0.12, 0], ["Ru", "2b", 0, 0, 0.5], ["Pt", "2d", 0, 0.5, 0.5], ["Pt", "4g", 0.2516, 0.8773, 0], ["Pt", "4h", 0.0065, 0.7514, 0.5]], "relaxed_in": "r²SCAN", "starting_structure": "a guess, made by putting other elements into another crystal's structure, and relaxing or resizing it with learned potentials"}, "values": {"filled_shells": {"Ti 3d": {"electrons_per_atom": 2.8, "centre_eV": -2.95, "lower_mark_eV": -6.1, "upper_mark_eV": -0.8}, "Ru 4d": {"electrons_per_atom": 7.3, "centre_eV": -2.62, "lower_mark_eV": -5.7, "upper_mark_eV": -0.7}, "Pt 5d": {"electrons_per_atom": 8.9, "centre_eV": -4.03, "lower_mark_eV": -6.2, "upper_mark_eV": -1.5}}, "states_at_the_fermi_level_per_eV_per_atom": 0.56, "mean_states_per_eV_per_atom_in_ranges_from_the_fermi_level": {"−1.5 to 0 eV": 0.73, "−0.3 to 0 eV": 0.55, "0 to 0.3 eV": 0.49, "0 to 1.5 eV": 0.96}, "shares_at_the_fermi_level_percent": {"Pt 5d": 60, "Ru 4d": 23, "Ti 3d": 11, "the rest": 5}, "states_at_the_fermi_level_per_eV_per_atom_of_its_element": {"Ti 3d": 0.25, "Ru 4d": 1.03, "Pt 5d": 0.54}}, "ground_state": {"method": "r²SCAN", "program": "our DFT code", "energy_above_hull_meV_per_atom": 0, "magnetic_order": "none"}, "notes_on_the_results": {"notes": ["Within 1.5 eV of the Fermi level the density of states, per eV and atom and averaged over about 0.1 eV, is highest (1.91) at +1.15 eV. Within 1.5 eV of the Fermi level it is lowest (0.26) at +0.55 eV."]}, "run_times": {"this_property": ["Our DFT code, r²SCAN single point with density of states (16 atoms, 252 k-points, 1,224-point k-mesh for the density of states): 42 s on 16 vCPUs (AMD EPYC)."]}}